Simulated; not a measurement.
{"formula": "NaTl(SeO4)2", "space_group": "C2/m", "property": "effective masses", "method": {"name": "r²SCAN without spin–orbit coupling or phonons, as the bare bands' conductivity masses, averaged over each edge's carriers at 300 K", "program": "The DFT code and BoltzTraP2 26.3.1", "known_error": "In our tests against HSE06 with spin–orbit coupling, r²SCAN's mean masses were 8% off for the electrons of 12 semiconductors and 13% off for the holes of nine, which were mostly too light."}, "notes": ["A carrier's mass is the harmonic mean over directions.", "The distance to the next band is the least at one k-point, among the states within 0.1 eV of the edge.", "Coordinates of k are in the reciprocal axes of the conventional cell.", "The remaining notes are on the crystal's structure and ground state.", "The gap in r²SCAN is typically 20 to 30% too narrow, by our tests."], "values": {"electron_mass_mₑ": 0.59, "electron_masses_by_direction_mₑ": {"along b": 0.41, "at 3° from the normal to the bc plane": 0.64, "at 3° from c": 0.98}, "electron_density_of_states_mass_mₑ": 0.61, "effective_density_of_conduction_states_at_300_K_per_cm3": 1.2e+19, "conduction_bottom_at": "Γ", "distance_to_the_next_conduction_band_eV": 2.89, "hole_mass_mₑ": 3.0, "hole_masses_by_direction_mₑ": {"along b": 1.7, "at 18° from [10−1]": 3.0, "at 11° from [101]": 11}, "hole_density_of_states_mass_mₑ": 4.0, "effective_density_of_valence_states_at_300_K_per_cm3": 2e+20, "valence_top_at": "zone-boundary point k = (1, 0, 0)", "distance_to_the_next_valence_band_eV": 0.17}, "structure": {"cell": {"a": 8.457, "b": 5.654, "c": 7.384, "beta": 91.17}, "sites": [["Na", "2a", 0, 0, 0], ["Tl", "2c", 0, 0, 0.5], ["Se", "4i", 0.3634, 0, 0.7359], ["O", "4i", 0.2614, 0, 0.5412], ["O", "4i", 0.2637, 0, 0.9183], ["O", "8j", 0.0205, 0.2613, 0.2677]], "relaxed_in": "r²SCAN", "starting_structure": "a guess, made by putting other elements into another crystal's structure, and relaxing or resizing it with learned potentials"}, "ground_state": {"method": "r²SCAN", "program": "dft", "energy_above_hull_meV_per_atom": 0, "magnetic_order": "none"}, "run_times": {"this_property": ["r²SCAN single point with band energies (12 atoms, 48 k-points, bands at 82 k-points): 22 s on 4 vCPUs (Intel Xeon).", "r²SCAN single point with band energies, 4 runs (12 atoms, 48 k-points): from 7 s (bands at 320 k-points) to 21 s (bands at 304 k-points) on 16 vCPUs, summing to 55 s.", "BoltzTraP2, band interpolation and Boltzmann transport (12 atoms, 4 bands, 605 irreducible k-points): 7 s on 4 vCPUs (AMD EPYC).", "Together these used 17 vCPU-minutes."]}}